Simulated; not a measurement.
{"material": "amorphous Ge₃₆As₁₄Se₅₀", "family": "chalcogenide glasses", "design": {"Ge": 36, "As": 14, "Sb": 0, "Si": 0, "Ga": 0, "chalcogens": {"Se": 100}}, "nominal_atomic_percent": {"Ge": 36, "As": 14, "Se": 50.0}, "method": "One small cell of this glass, which a learned potential quenched from the melt. r²SCAN-D3 in the DFT code relaxed the atoms without spin, in a cell whose volume the potential had set, and HSE06 was run on the result. A gap lies between a cell's highest filled and lowest empty levels at Γ. The gap without tail states leaves about four orbitals per hundred atoms out of each band. The formation energy is from the elements' crystals, with no correction. The quench is many orders of magnitude faster than any real melt's, and the glass has no hydrogen or pores, so a deposited film may be denser or lighter. This composition may crystallise or unmix when it is really melted. In tests r²SCAN-D3 lowered the potential's resting cells by 20 to 75 meV/atom, so the potential's structures are approximate.", "check_against_measurements": "None of these values has been checked against measurements.", "atoms_in_the_cell": {"As": 12, "Ge": 30, "Se": 41}, "shows_crystalline_order": false, "formation_energy_ev_per_atom": -0.114, "r2scan_gap_ev": 0.636, "r2scan_gap_without_tail_states_ev": 1.431, "hse06_gap_ev": 0.944, "hse06_gap_without_tail_states_ev": 1.855, "relaxation": {"converged": true, "steps": 9, "energy_change_ev": -1.975, "largest_force_left_ev_per_angstrom": 0.043}, "structure_from_the_learned_potential": {"cubic_cell_side_angstrom": 13.279, "positions_angstrom": {"As": [[3.658, 1.554, 10.341], [4.037, 3.753, 11.494], [11.821, 8.098, 8.905], [9.495, 1.173, 11.761], [9.266, 10.066, 12.746], [9.048, 7.668, 12.003], [3.586, 10.38, 10.584], [2.211, 11.594, 6.847], [4.107, 11.567, 8.473], [10.492, 3.099, 8.757], [10.383, 4.584, 10.761], [8.375, 10.089, 1.863]], "Ge": [[2.617, 9.889, 2.794], [12.007, 7.617, 6.487], [6.535, 9.282, 3.656], [5.226, 11.924, 1.2], [8.103, 2.853, 12.949], [2.159, 0.793, 6.736], [0.163, 4.36, 8.169], [7.68, 12.502, 1.501], [0.542, 12.065, 8.613], [2.604, 6.17, 0.906], [12.435, 0.241, 4.882], [4.786, 6.633, 8.695], [4.087, 6.733, 4.687], [9.214, 1.832, 3.768], [3.905, 2.776, 0.559], [6.95, 8.513, 10.972], [10.5, 10.766, 2.832], [12.299, 5.877, 9.898], [11.655, 12.941, 2.619], [10.605, 4.837, 5.317], [3.936, 3.911, 6.951], [1.107, 10.503, 10.396], [5.142, 9.652, 7.279], [13.205, 10.602, 0.534], [6.064, 5.793, 13.03], [9.171, 4.506, 1.34], [12.749, 4.753, 0.088], [12.045, 11.231, 5.94], [4.221, 12.236, 12.155], [5.428, 1.589, 3.453]], "Se": [[0.213, 6.467, 11.901], [12.298, 10.582, 11.647], [4.821, 4.997, 1.626], [0.096, 9.305, 5.468], [10.577, 1.511, 5.725], [0.255, 12.86, 1.208], [10.436, 1.535, 1.759], [9.282, 4.654, 7.451], [7.207, 10.783, 11.689], [10.049, 7.26, 5.243], [6.325, 1.754, 0.948], [4.954, 9.478, 1.812], [6.424, 7.004, 4.308], [2.54, 4.697, 8.73], [2.368, 0.524, 12.149], [1.339, 4.054, 1.397], [4.41, 1.567, 6.883], [6.872, 8.42, 8.518], [11.547, 11.559, 8.227], [8.279, 4.037, 3.625], [0.897, 8.508, 9.042], [12.03, 9.145, 2.02], [7.523, 0.08, 3.919], [8.748, 1.552, 9.546], [2.265, 7.36, 3.205], [11.737, 3.012, 11.989], [5.983, 4.94, 7.423], [0.021, 5.633, 6.046], [3.892, 13.023, 2.822], [5.681, 0.367, 10.823], [2.101, 9.727, 0.355], [6.01, 10.814, 5.411], [8.018, 6.75, 0.802], [9.886, 10.676, 5.122], [3.369, 4.452, 4.733], [3.489, 7.912, 6.739], [0.711, 1.18, 8.62], [11.294, 5.586, 1.75], [1.116, 1.642, 4.783], [4.951, 7.519, 11.858], [6.543, 4.091, 11.372]]}}, "structure_relaxed_by_dft": {"cubic_cell_side_angstrom": 13.279, "positions_angstrom": {"As": [[3.714, 1.653, 10.431], [4.129, 3.877, 11.587], [11.738, 8.056, 8.958], [9.17, 1.113, 11.388], [9.362, 10.066, 12.671], [9.139, 7.652, 11.935], [3.39, 10.35, 10.833], [2.166, 11.358, 7.016], [4.051, 11.397, 8.687], [10.437, 3.018, 8.724], [10.49, 4.521, 10.668], [8.352, 10.094, 1.653]], "Ge": [[2.685, 9.931, 2.9], [11.929, 7.768, 6.479], [6.709, 9.482, 3.973], [5.292, 11.932, 1.276], [7.991, 2.71, 12.755], [2.133, 0.536, 6.812], [0.039, 4.283, 7.754], [7.753, 12.551, 1.1], [0.469, 12.04, 8.689], [2.733, 6.298, 0.979], [12.25, 0.203, 4.906], [4.395, 6.263, 8.891], [4.063, 6.708, 4.836], [9.269, 1.815, 3.581], [3.812, 2.905, 0.648], [7.001, 8.545, 10.903], [10.389, 10.747, 2.776], [12.39, 5.764, 9.658], [11.663, 12.879, 2.616], [10.936, 4.914, 5.147], [3.989, 3.688, 6.928], [0.971, 10.503, 10.477], [5.017, 9.463, 7.517], [13.268, 10.479, 0.653], [6.096, 5.995, 13.129], [9.448, 4.385, 1.13], [12.884, 4.869, 13.228], [11.797, 11.318, 6.012], [4.133, 12.254, 12.292], [5.665, 1.707, 3.314]], "Se": [[0.408, 6.423, 11.644], [12.269, 10.515, 11.794], [4.912, 5.08, 1.671], [13.264, 9.535, 5.537], [10.395, 1.501, 5.666], [0.412, 12.65, 1.491], [10.652, 1.555, 1.689], [9.778, 4.929, 7.427], [7.465, 10.841, 11.339], [10.108, 7.291, 5.06], [6.154, 1.857, 0.754], [5.027, 9.593, 2.028], [6.339, 7.089, 4.517], [2.446, 4.409, 8.589], [2.441, 0.724, 12.311], [1.405, 4.188, 1.36], [4.369, 1.355, 6.79], [6.864, 8.176, 8.517], [11.416, 11.635, 8.307], [8.377, 4.02, 3.388], [0.828, 8.542, 9.077], [11.987, 9.116, 2.088], [7.589, 0.047, 3.571], [8.31, 1.959, 9.383], [2.343, 7.408, 3.319], [11.81, 3.058, 12.093], [5.925, 4.732, 7.68], [0.121, 5.943, 5.948], [3.988, 13.229, 2.779], [5.613, 0.241, 10.864], [2.103, 9.548, 0.475], [5.584, 10.827, 5.731], [8.214, 6.695, 0.721], [9.7, 10.775, 5.072], [3.394, 4.422, 4.76], [3.34, 7.735, 6.917], [0.806, 1.118, 8.724], [11.391, 5.719, 1.632], [1.047, 1.357, 4.848], [5.027, 7.785, 12.037], [6.529, 4.309, 11.404]]}}, "run_times": ["a learned potential's quench at 0.5 K/ps in LAMMPS, 4 melts to a run, 4 runs (400 atoms): 4,749 to 5,277 s each on 4 vCPUs (Intel Xeon).", "a learned potential's quench of 6 small cells in LAMMPS (82 atoms): 256 s on 4 vCPUs (AMD EPYC).", "r²SCAN-D3 relaxation, 6 runs (77 to 83 atoms): 59 to 504 s each on 16 vCPUs (AMD EPYC, Intel Xeon).", "r²SCAN-D3 single point, 6 runs (77 to 83 atoms): 10 to 25 s each on 16 vCPUs (AMD EPYC, Intel Xeon).", "HSE06 single point, 6 runs (77 to 83 atoms): 29 to 58 s each on 16 vCPUs (AMD EPYC, Intel Xeon)."]}